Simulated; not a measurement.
{"reaction": "MoH2Cp2 + HCl → MoHCp2Cl + H2", "what": "Protolysis in the gas: the Cl of HCl takes the place of H on Mo, and that leaves with its H.", "abbreviations": {"Cp": "cyclopentadienyl, C5H5"}, "about": "One reaction of two uncharged molecules in the gas. The first is a precursor for atomic layer or chemical vapour deposition, a fragment of one or the product of its earlier exchanges, and the other a co-reactant, etchant, by-product or radical that it may meet. Such reactions run where doses overlap, and are only analogues of those on a surface. The reaction was listed by rule, so the same pair may react faster in another way, and its molecules may never have been made. Each is taken as a monomer, though some, such as BH3 and many of Al's, dimerise. Formulas show which atoms are joined, and no multiple bonds.", "method": {"program": "PySCF 2.15.1, in Gaussian basis sets with density fitting. Elements beyond Kr have scalar-relativistic core potentials, and lighter ones no relativity.", "search": "The learned potential OrbMol-v2 searched each molecule's shapes, conformers and spins. It sought the path from random guesses with the bonds half made, and by drawing the free molecules together, and followed each saddle down on both sides. Isomers of one complex are taken to interconvert freely.", "structures": "The lowest few forms of each molecule and the lowest path's saddles were relaxed in ωB97X-D3(BJ), in def2-TZVP with def2-SVP on C and H. So were that path's intermediates, and the reactants' complex and the deepest one where the potential binds them by over 34 kJ/mol, in one whole spin. That functional also gave the harmonic vibrations (by finite differences), the dipoles, the Mayer bond orders and the Hirshfeld charges, whose free atoms are spherical, spin-restricted Hartree–Fock ones.", "energies": "Single points on those structures in def2-TZVPD, with no counterpoise correction. ωB97M-V is the main method, and each molecule has the spin that is lowest in it. Open shells are unrestricted, and so is a singlet saddle, pair's complex or molecule with a partly filled d shell, where ωB97X-D3(BJ) finds that lower. Those states were tested for stability only in that functional, from which the others start. The d⁰ molecules of Cr, Ru and Os were tested too, unless a doubt says otherwise, but are taken as open shells only where all four functionals prefer that by 8 kJ/mol or more, since exact exchange favours it. Other singlet molecules are restricted and untested. r²SCAN has no exact exchange, and usually puts barriers too low. Spin–orbit coupling is left out, but for the levels of free O, OH and halogen atoms, which are from separate first-order PBE0 runs in our DFT code.", "thermal_terms": "Ideal gases at 1 bar, of rigid rotors with unscaled harmonic vibrations, each in one conformer. The entropy of modes under about 100 cm⁻¹ is damped by Grimme's formula. All the methods share these terms.", "rates": "Transition-state theory from the free reactants over each saddle, with Eckart's tunnelling. That is in series with their meeting, as hard spheres 5 Å across, and with the products' parting, by detailed balance with such a meeting (or for a single product, with its falling apart at kT/h). They're forward rates, in the limit of high pressure, with any complex in a steady state. An error of 10 kJ/mol changes one eightfold at 300 °C. The shared entropies' error can be tenfold too, and isn't in the spread."}, "known_errors": ["Against measurements on small molecules, ωB97M-V missed three of our five marks. Its reaction enthalpies are off by 7 kJ/mol on average (8%) in 27 cases with no transition metal, which passed, and by 20 (24%) in 14 with one, which missed. Its 16 rates of abstraction are off threefold on average, which passed. Its 12 other rates are off twentyfold, and their changes between like cases by 106%, which missed. The worst are its only two of transition metals: Ti(NMe2)4 with NH3 is ten million times too slow, for no known reason, and Fe(CO)4 with H2, which changes spin, 20,000 times too fast. Its 20 activation energies are off by 7 kJ/mol (42%), which missed. In that order CCSD(T), which lacks that Ti case, is off by 6%, 16%, elevenfold, eightfold and 21%. Four more cases have no calculated rate. Nearly all the rates are of silanes and germanes, and none is of Mo, W, Ru, Rh or Ir, nor of an exchange between centres, a silylation, an addition to an oxo or a transfer of O.", "In 47 random cases with a rate, most of them small, a separate search from other random starts gave one over ten times higher in 1 (2%), by 300,000 times, and over ten times lower in 2.", "DFT refines only the potential's lowest saddle for a stage, unless that fails. "], "molecules": {"MoH2Cp2": {"spin": "singlet", "reacting_bonds": ["Mo–H 1.67 Å, order 0.84"], "charges_e": ["Mo +0.35"], "dipole_D": 1.38, "symmetry_number": 2}, "HCl": {"spin": "singlet", "reacting_bonds": ["H–Cl 1.28 Å, order 0.99"], "dipole_D": 1.26, "symmetry_number": 1}, "MoHCp2Cl": {"spin": "singlet", "reacting_bonds": ["Mo–Cl 2.46 Å, order 0.81"], "charges_e": ["Mo +0.43"], "dipole_D": 5.06, "symmetry_number": 1}, "H2": {"spin": "singlet", "reacting_bonds": ["H–H 0.76 Å, order 1.00"], "dipole_D": 0.0, "symmetry_number": 2}}, "reaction_enthalpy_at_298_K_kJ_mol": {"ωB97M-V": -48.2, "PW6B95-D3(BJ)": -55.4, "PBE0-D3(BJ)": -46.6, "r²SCAN-D4": -55.1, "range": "8.8 kJ/mol, 17% of their mean size", "signs": "agree"}, "of_which_zero_point_kJ_mol": -6.1, "reaction_entropy_at_298_K_J_mol_K": -22.1, "ωB97M-V_reaction_free_energy_at_1_bar_kJ_mol": {"100 °C": -39.8, "200 °C": -37.7, "300 °C": -35.6, "400 °C": -33.7}, "paths": [{"whole_spin": "singlet", "tries": 256, "path": "The lowest found. A lower one may exist.", "stages": [{"imaginary_mode_cm-1": "626i", "enthalpy_over_the_free_reactants_at_298_K_kJ_mol": {"ωB97M-V": 103.4, "PW6B95-D3(BJ)": 93.5, "PBE0-D3(BJ)": 103.4, "r²SCAN-D4": 95.0, "range": "9.9 kJ/mol, 10% of their mean size", "signs": "agree"}, "of_which_zero_point_kJ_mol": 2.2, "entropy_at_298_K_J_mol_K": -132.5, "parting": ["Mo–H 2.36 Å, order 0.19", "H–Cl 2.22 Å, order 0.07"], "forming": ["Mo–Cl 3.14 Å, order 0.36", "H–H 0.79 Å, order 0.77"], "other_bonds_between_the_two": ["Mo–H 2.39 Å, order 0.16"], "charge_on_the_first_reactants_atoms_e": 0.56, "structure_Å": "Mo 0.00 0.00 0.00; C -0.77 -2.04 0.69; H -1.60 -2.17 1.37; C 0.61 -1.85 1.05; H 1.01 -1.87 2.06; C 1.35 -1.76 -0.17; H 2.44 -1.69 -0.25; C 0.45 -1.87 -1.27; H 0.67 -1.77 -2.33; C -0.84 -2.05 -0.73; H -1.76 -2.05 -1.33; C 1.98 1.02 -0.07; H 2.93 0.49 -0.17; C 1.33 1.34 1.16; H 1.68 1.12 2.17; C 0.17 2.12 0.83; H -0.54 2.55 1.53; C 0.13 2.26 -0.59; H -0.69 2.69 -1.17; C 1.22 1.58 -1.16; H 1.41 1.46 -2.22; H -2.30 0.51 0.07; H -0.88 0.15 1.38; Cl -1.41 0.41 -2.78; H -2.22 0.52 -0.71"}], "lowest_complexes_found": [{"what": "the reactants' complex", "enthalpy_over_the_free_reactants_at_298_K_kJ_mol": {"ωB97M-V": -32.4, "PW6B95-D3(BJ)": -32.8, "PBE0-D3(BJ)": -38.1, "r²SCAN-D4": -37.0, "range": "5.7 kJ/mol, 16% of their mean size", "signs": "agree"}, "entropy_at_298_K_J_mol_K": -126.9, "parting": ["Mo–H 1.68 Å, order 0.81", "H–Cl 1.32 Å, order 0.88"], "forming": ["Mo–Cl 3.91 Å, order 0.04", "H–H 1.68 Å, order 0.04"], "charge_on_the_first_reactants_atoms_e": 0.1}]}], "rates": {"°C": [100, 200, 300, 400], "log10_rate_constant_cm3_per_molecule_and_s": {"ωB97M-V": [-27.7, -24.5, -22.4, -20.9], "PW6B95-D3(BJ)": [-26.3, -23.4, -21.5, -20.1], "PBE0-D3(BJ)": [-27.7, -24.5, -22.4, -20.9], "r²SCAN-D4": [-26.6, -23.6, -21.6, -20.2], "range": [1.4, 1.1, 0.9, 0.8]}, "ωB97M-V_log10_chance_per_collision": [-18.3, -15.2, -13.1, -11.6], "ωB97M-V_limited_at_300_°C_by": "a saddle", "ωB97M-V_tunnelling_factor_at_the_highest_saddle": [1.3, 1.2, 1.1, 1.1]}, "run_times": ["search over shapes, conformers and spins, with the learned potential OrbMol-v2, 4 runs (2 to 23 atoms): 10 to 338 s each on 4 vCPUs (AMD EPYC, Intel Xeon).", "ωB97X-D3(BJ) relaxations and vibrations, and single points in four functionals, in PySCF, 2 runs (23 atoms): 2,501 to 3,878 s each on 8 vCPUs (AMD EPYC).", "ωB97X-D3(BJ) relaxations and vibrations, and single points in four functionals, in PySCF, 2 runs (2 atoms): 8 s each on 4 vCPUs (AMD EPYC).", "search for a reaction's path, with the learned potential OrbMol-v2, 2 runs (25 atoms): 1,622 to 1,684 s each on 16 vCPUs (AMD EPYC).", "ωB97X-D3(BJ) saddle search and vibrations, and single points in four functionals, in PySCF (25 atoms): 2,964 s on 8 vCPUs (AMD EPYC).", "ωB97X-D3(BJ) relaxation of a complex, its vibrations, and single points in four functionals, in PySCF (25 atoms): 3,166 s on 8 vCPUs (AMD EPYC)."]}